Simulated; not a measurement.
{"material": "P2₁/m HfSe₃(001) on P4/nmm SnO(001)", "family": "junctions of semiconductors and insulators", "design": {"substrate": "SnO", "film": "HfSe3", "fit": 1}, "method": "One abrupt interface between two stoichiometric slabs in vacuum, at 0 K, with the film strained to the substrate. Indices are on the axes of each space group's standard setting. Each crystal was relaxed beforehand in r²SCAN+rVV10 in VASP. The learned potential PET-MAD ranked its faces and endings, and with D3 chose the arrangement, and but for magnetic metals and some other magnets set the film's thinning and inner displacements and each slab's far face, which DFT holds as they are. r²SCAN+rVV10 in our DFT code (PAW, 480 eV, dipole correction) relaxed up to 6 Å on each side of the interface, and the same atoms of each slab alone, for up to three pairs of endings. The values are those of the pair with the highest work of separation less the cost of its two cuts, which is the potential's less what the bare slabs gain in DFT. Band edges are those of the unstrained bulk crystals in HSE06, plus any spin–orbit shift from r²SCAN in VASP, lined up by the atoms' potentials in each slab's middle, and followed to the interface along any field there.", "check_against_measurements": {"summary": "The valence offsets were compared with published measurements on 103 pairs, whatever face was measured, and the conduction offsets on 40, many of them derived from measured gaps. They were 0.91 and 0.93 eV off (root mean square). Half of the valence offsets were within 0.38 eV, but 19 missed by over 1 eV, and the worst by 3.9 eV. Sorted afterwards, those with a face that is said to be made neutral by a partly filled plane, or with a warning of a field, did no better than predicting no change, and those with a gap of over 6 eV were about 1.2 eV off. The work and the dipole are unchecked. About a fifth of the library was added after this comparison: most of its magnets, ordered alloys and semimetals, every crystal of over 24 atoms, and those with Pr, Nd or a noble gas.", "properties": {"valence offset": {"bar": "missed, with a mean error in a change of 0.92 eV, against a bar of 0.35 and 1.76 for predicting no change", "least_change_taken_as_resolved": "0.95 eV"}, "conduction offset": {"bar": "missed, with a mean error in a change of 0.70 eV, against a bar of 0.35 and 1.42 for predicting no change", "least_change_taken_as_resolved": "0.95 eV"}}}, "warnings": ["Nothing tests how far the two crystals would react in time, or whether this interface could be grown. Other faces, endings or oxygen contents can give very different values."], "caution": "Some of these results are doubtful; see the notes after them.", "substrate": {"formula": "SnO", "space_group": "P4/nmm", "lattice_lengths_A": [3.797, 3.797, 4.771], "face": "(001)", "cells_in_the_ending": 1, "outer_planes_before_relaxing": "Sn, O₂ at 1.2 Å, Sn at 2.3 Å", "on_the_relaxed_bare_face": "each element's outermost atom lies at a depth of 0.0 Å for Sn and 1.2 Å for O", "hse06_gap_eV": 0.24, "r2scan_rvv10_gap_without_spin_orbit_coupling_eV": -0.01, "spin_orbit_coupling_included": true, "bare_ionisation_energy_eV": 4.37, "bare_electron_affinity_eV": 4.13}, "film": {"formula": "HfSe3", "space_group": "P2_1/m", "lattice_lengths_A": [5.377, 3.723, 9.495], "face": "(001)", "cells_in_the_ending": 1, "outer_planes_before_relaxing": "Se₂, Hf at 1.6 Å, Se at 2.6 Å", "on_the_relaxed_bare_face": "each element's outermost atom lies at a depth of 0.0 Å for Se and 1.7 Å for Hf", "note": "The lattice lengths are the unstrained crystal's, and the bare levels the strained film's.", "hse06_gap_eV": 0.83, "r2scan_rvv10_gap_without_spin_orbit_coupling_eV": 0.45, "spin_orbit_coupling_included": true, "bare_ionisation_energy_eV": 5.53, "bare_electron_affinity_eV": 4.7}, "fit": "3 cells of HfSe₃(001) on 4 of SnO(001), with [100] along [110], in 57.7 Å² and 152 atoms; the film is strained by −0.1% and −3.8% in the plane and +2.0% along its normal", "values": {"valence_offset_eV": -0.73, "conduction_offset_eV": -0.15, "work_of_separation_J_per_m2": 0.26, "shortest_distance_across_A": 3.92, "interface_dipole_eV": 0.42, "alignment": "staggered (type II), with the lower conduction edge in HfSe₃ and the higher valence edge in SnO"}, "standard_errors": {"valence_offset_eV": 0.2, "conduction_offset_eV": 0.2, "interface_dipole_eV": 0.2}, "definitions": {"valence_offset_eV": "The film's valence edge less the substrate's.", "conduction_offset_eV": "The film's conduction edge less the substrate's.", "work_of_separation_J_per_m2": "The energy to part the interface into two relaxed slabs, with the film still strained.", "shortest_distance_across_A": "The shortest distance between an atom of the substrate and one of the film.", "interface_dipole_eV": "How far joining raises the film's levels against the substrate's, from where a common vacuum level puts them.", "standard_errors": "Rough allowances for tied endings, a field in a slab, charge in r²SCAN's bands or a semimetal's gap on the k-mesh. They aren't statistical, and leave out the method's own error."}, "search": ["the learned potential PET-MAD, with D3's dispersion, relaxed 32 placings, and has a work of separation of 0.25 J/m² for this one", "SnO ends, before relaxing and in one cell of its face, in Sn, O₂ at 1.2 Å, Sn at 2.3 Å", "HfSe₃ ends, before relaxing and in one cell of its face, in Se₂, Hf at 1.6 Å, Se at 2.6 Å"], "other_endings": [], "bonding": "shortest distance across 3.92 Å (Se–Sn, the film's atom first); contacts within 1.17 times their covalent radii and 0.7 Å of both atoms' shortest: none", "structure": {"cell_A": [[3.797, 3.797, 0.0], [-7.594, 7.594, 0.0], [0.0, 0.0, 64.0]], "symbols": "Sn O O Sn Sn O O Sn Sn O O Sn Sn O O Sn Sn O O Sn Sn O O Sn Sn O O Sn Sn O O Sn Sn O O Sn Sn O O Sn Sn O O Sn Sn O O Sn Sn O O Sn Sn O O Sn Sn O O Sn Sn O O Sn Sn O O Sn Sn O O Sn Sn O O Sn Sn O O Sn Se Se Hf Se Se Hf Se Se Se Se Hf Se Se Hf Se Se Se Se Hf Se Se Hf Se Se Se Se Hf Se Se Hf Se Se Se Se Hf Se Se Hf Se Se Se Se Hf Se Se Hf Se Se Se Se Hf Se Se Hf Se Se Se Se Hf Se Se Hf Se Se Se Se Hf Se Se Hf Se Se", "substrate_atoms": 80, "positions_from_the_learned_potential_A": [[-3.8, 5.7, 6.61], [-0.01, 7.6, 7.77], [-1.9, 5.7, 7.77], [-1.9, 3.8, 8.93], [-3.8, 5.7, 11.52], [-3.8, 3.8, 12.67], [-1.9, 5.7, 12.67], [-1.9, 3.8, 13.82], [-3.8, 5.7, 16.29], [-3.8, 3.8, 17.44], [-1.9, 5.7, 17.44], [-1.9, 3.8, 18.59], [-3.8, 5.7, 21.06], [-3.8, 3.8, 22.21], [-1.9, 5.7, 22.21], [-1.9, 3.8, 23.36], [-3.78, 5.67, 25.94], [-0.0, 7.6, 27.12], [-1.91, 5.7, 27.12], [-1.92, 3.81, 28.33], [-3.8, 9.5, 6.61], [-3.8, 7.6, 7.77], [-1.9, 9.5, 7.77], [-1.9, 7.6, 8.93], [-3.8, 9.49, 11.52], [-3.8, 7.59, 12.67], [-5.7, 5.7, 12.67], [-1.9, 7.59, 13.82], [-3.8, 9.49, 16.29], [-3.8, 7.59, 17.44], [-5.7, 5.7, 17.44], [-1.9, 7.59, 18.59], [-3.8, 9.49, 21.06], [-3.8, 7.59, 22.21], [-5.7, 5.7, 22.21], [-1.9, 7.59, 23.36], [-3.81, 9.51, 25.91], [-3.8, 7.6, 27.02], [-1.91, 9.5, 27.02], [-1.93, 7.63, 28.24], [-0.0, 1.9, 6.61], [3.79, 3.8, 7.77], [1.89, 1.9, 7.77], [-5.7, 7.6, 8.93], [0.0, 1.9, 11.52], [0.0, 0.0, 12.67], [1.9, 1.9, 12.67], [-5.7, 7.59, 13.82], [0.0, 1.9, 16.29], [0.0, 0.0, 17.44], [1.9, 1.9, 17.44], [-5.7, 7.59, 18.59], [0.0, 1.9, 21.06], [0.0, 0.0, 22.21], [1.9, 1.9, 22.21], [-5.7, 7.59, 23.36], [-0.02, 1.92, 25.99], [3.79, 3.8, 27.07], [1.9, 1.9, 27.07], [-5.69, 7.58, 28.22], [-0.0, 5.7, 6.61], [-0.01, 3.8, 7.77], [1.89, 5.7, 7.77], [1.89, 3.8, 8.93], [-0.0, 5.7, 11.52], [0.0, 3.8, 12.67], [-1.9, 1.9, 12.67], [1.9, 3.8, 13.82], [-0.0, 5.7, 16.29], [0.0, 3.8, 17.44], [-1.9, 1.9, 17.44], [1.9, 3.8, 18.59], [-0.0, 5.7, 21.06], [0.0, 3.8, 22.21], [-1.9, 1.9, 22.21], [1.9, 3.8, 23.36], [0.01, 5.68, 26.02], [-0.01, 3.8, 27.18], [1.89, 5.7, 27.17], [1.93, 3.77, 28.3], [-0.91, 5.17, 57.39], [-3.06, 3.07, 57.36], [-1.35, 7.28, 55.73], [-3.24, 5.38, 54.76], [-0.08, 6.02, 53.72], [-1.98, 4.11, 52.76], [-4.05, 4.49, 51.11], [-2.47, 6.25, 51.08], [-0.01, 6.01, 47.79], [-2.21, 3.96, 47.77], [-4.28, 4.35, 46.12], [-2.38, 6.25, 45.15], [-3.01, 3.08, 44.12], [-1.11, 4.98, 43.15], [-3.18, 5.36, 41.5], [-1.6, 7.12, 41.48], [-2.94, 3.08, 38.18], [-1.34, 4.83, 38.16], [-3.41, 5.22, 36.51], [-1.51, 7.12, 35.55], [-2.14, 3.95, 34.52], [-0.24, 5.85, 33.56], [-2.33, 6.28, 31.88], [-0.66, 7.96, 31.91], [-3.44, 7.7, 57.39], [-5.59, 5.6, 57.36], [-3.88, 9.81, 55.73], [-5.77, 7.91, 54.76], [-2.61, 8.55, 53.72], [-4.51, 6.65, 52.76], [-6.58, 7.02, 51.11], [-5.0, 8.78, 51.08], [-2.54, 8.54, 47.79], [-4.74, 6.5, 47.77], [-6.81, 6.88, 46.12], [-4.91, 8.78, 45.15], [-5.54, 5.61, 44.12], [-3.64, 7.52, 43.15], [-5.71, 7.89, 41.5], [-4.13, 9.65, 41.48], [-5.47, 5.62, 38.18], [-3.87, 7.37, 38.16], [-5.94, 7.75, 36.51], [-4.04, 9.65, 35.55], [-4.67, 6.48, 34.51], [-2.77, 8.38, 33.54], [-4.88, 8.8, 31.89], [-3.21, 10.49, 31.88], [1.62, 2.63, 57.39], [-0.53, 0.54, 57.36], [1.18, 4.75, 55.73], [-0.71, 2.85, 54.76], [2.45, 3.48, 53.72], [0.55, 1.58, 52.76], [-1.52, 1.96, 51.11], [0.06, 3.72, 51.08], [2.52, 3.48, 47.79], [0.32, 1.43, 47.77], [-1.74, 1.82, 46.12], [0.16, 3.72, 45.15], [-0.48, 0.55, 44.12], [1.42, 2.45, 43.15], [-0.65, 2.83, 41.5], [0.93, 4.59, 41.48], [-0.41, 0.55, 38.18], [1.19, 2.3, 38.16], [-0.87, 2.68, 36.51], [1.03, 4.58, 35.55], [0.39, 1.42, 34.51], [2.29, 3.32, 33.55], [0.2, 3.75, 31.88], [1.86, 5.44, 31.91]], "relaxed_positions_A": [[-3.8, 5.7, 6.61], [-0.01, 7.6, 7.77], [-1.9, 5.7, 7.77], [-1.9, 3.8, 8.93], [-3.8, 5.7, 11.52], [-3.8, 3.8, 12.67], [-1.9, 5.7, 12.67], [-1.9, 3.8, 13.82], [-3.8, 5.7, 16.29], [-3.8, 3.8, 17.44], [-1.9, 5.7, 17.44], [-1.9, 3.8, 18.59], [-3.8, 5.7, 21.06], [-3.8, 3.8, 22.21], [-1.9, 5.7, 22.21], [-1.9, 3.8, 23.36], [-3.78, 5.68, 25.89], [-0.01, 7.6, 27.07], [-1.91, 5.7, 27.07], [-1.92, 3.81, 28.26], [-3.8, 9.5, 6.61], [-3.8, 7.6, 7.77], [-1.9, 9.5, 7.77], [-1.9, 7.6, 8.93], [-3.8, 9.49, 11.52], [-3.8, 7.59, 12.67], [-5.7, 5.7, 12.67], [-1.9, 7.59, 13.82], [-3.8, 9.49, 16.29], [-3.8, 7.59, 17.44], [-5.7, 5.7, 17.44], [-1.9, 7.59, 18.59], [-3.8, 9.49, 21.06], [-3.8, 7.59, 22.21], [-5.7, 5.7, 22.21], [-1.9, 7.59, 23.36], [-3.81, 9.5, 25.87], [-3.8, 7.6, 27.0], [-1.9, 9.49, 27.0], [-1.93, 7.62, 28.2], [-0.0, 1.9, 6.61], [3.79, 3.8, 7.77], [1.89, 1.9, 7.77], [-5.7, 7.6, 8.93], [0.0, 1.9, 11.52], [0.0, 0.0, 12.67], [1.9, 1.9, 12.67], [-5.7, 7.59, 13.82], [0.0, 1.9, 16.29], [0.0, 0.0, 17.44], [1.9, 1.9, 17.44], [-5.7, 7.59, 18.59], [0.0, 1.9, 21.06], [0.0, 0.0, 22.21], [1.9, 1.9, 22.21], [-5.7, 7.59, 23.36], [-0.02, 1.92, 25.93], [3.79, 3.8, 27.04], [1.9, 1.9, 27.04], [-5.69, 7.58, 28.18], [-0.0, 5.7, 6.61], [-0.01, 3.8, 7.77], [1.89, 5.7, 7.77], [1.89, 3.8, 8.93], [0.0, 5.7, 11.52], [0.0, 3.8, 12.67], [-1.9, 1.9, 12.67], [1.9, 3.8, 13.82], [0.0, 5.7, 16.29], [0.0, 3.8, 17.44], [-1.9, 1.9, 17.44], [1.9, 3.8, 18.59], [0.0, 5.7, 21.06], [0.0, 3.8, 22.21], [-1.9, 1.9, 22.21], [1.9, 3.8, 23.36], [0.0, 5.69, 25.95], [-0.0, 3.8, 27.11], [1.89, 5.69, 27.11], [1.92, 3.77, 28.24], [-0.9, 5.17, 57.38], [-3.05, 3.07, 57.35], [-1.35, 7.28, 55.72], [-3.24, 5.38, 54.75], [-0.08, 6.02, 53.71], [-1.98, 4.12, 52.75], [-4.04, 4.49, 51.1], [-2.46, 6.25, 51.07], [-0.01, 6.01, 47.78], [-2.2, 3.97, 47.76], [-4.27, 4.35, 46.11], [-2.37, 6.25, 45.14], [-3.01, 3.08, 44.11], [-1.11, 4.99, 43.14], [-3.17, 5.36, 41.49], [-1.59, 7.12, 41.47], [-2.94, 3.09, 38.17], [-1.34, 4.84, 38.15], [-3.4, 5.22, 36.5], [-1.51, 7.12, 35.54], [-2.14, 3.95, 34.5], [-0.24, 5.85, 33.54], [-2.34, 6.29, 31.87], [-0.66, 7.96, 31.89], [-3.43, 7.7, 57.38], [-5.59, 5.6, 57.35], [-3.88, 9.81, 55.72], [-5.77, 7.92, 54.75], [-2.61, 8.55, 53.71], [-4.51, 6.65, 52.75], [-6.57, 7.02, 51.1], [-4.99, 8.79, 51.07], [-2.54, 8.55, 47.78], [-4.74, 6.5, 47.76], [-6.8, 6.88, 46.11], [-4.9, 8.78, 45.14], [-5.54, 5.62, 44.11], [-3.64, 7.52, 43.14], [-5.71, 7.89, 41.49], [-4.13, 9.66, 41.47], [-5.47, 5.62, 38.17], [-3.87, 7.37, 38.15], [-5.93, 7.75, 36.5], [-4.04, 9.65, 35.54], [-4.67, 6.49, 34.5], [-2.77, 8.38, 33.53], [-4.88, 8.81, 31.89], [-3.2, 10.49, 31.87], [1.63, 2.64, 57.38], [-0.52, 0.54, 57.35], [1.18, 4.75, 55.72], [-0.71, 2.85, 54.75], [2.45, 3.49, 53.71], [0.55, 1.58, 52.75], [-1.51, 1.96, 51.1], [0.07, 3.72, 51.07], [2.52, 3.48, 47.78], [0.33, 1.44, 47.76], [-1.74, 1.82, 46.11], [0.16, 3.72, 45.14], [-0.48, 0.55, 44.11], [1.42, 2.45, 43.14], [-0.64, 2.83, 41.49], [0.94, 4.59, 41.47], [-0.4, 0.55, 38.17], [1.2, 2.3, 38.15], [-0.87, 2.69, 36.5], [1.03, 4.59, 35.54], [0.39, 1.42, 34.5], [2.29, 3.32, 33.53], [0.19, 3.75, 31.87], [1.87, 5.43, 31.89]], "largest_force_eV_per_A": 0.027}, "notes_on_the_results": {"warnings": ["r²SCAN all but closes SnO's gap, so its edges are less sure.", "In r²SCAN's narrower gaps the two crystals' bands overlap, so charge that passes between them may make the offsets too small."]}, "run_times": ["structure search with the learned potential PET-MAD and D3 (152 atoms): 493 s on 16 vCPUs (AMD EPYC).", "r²SCAN+rVV10 potentials and edges of a bulk crystal in our DFT code, 2 runs (4 to 8 atoms): 6 to 7 s each on 16 vCPUs (AMD EPYC, Intel Xeon).", "HSE06 band edges of a bulk crystal in our DFT code, 2 runs (4 to 8 atoms): 8 to 15 s each on 16 vCPUs (AMD EPYC).", "r²SCAN+rVV10 relaxation of a slab in our DFT code, 3 runs (72 to 152 atoms): 134 to 1,620 s each on 16 vCPUs (AMD EPYC, Intel Xeon).", "r²SCAN+rVV10 single point of a slab in our DFT code, 3 runs (72 to 152 atoms): 34 to 414 s each on 16 vCPUs (AMD EPYC, Intel Xeon)."]}